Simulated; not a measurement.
{"material": "P6₃mc CdS(10-10) on I4₁/amd ZrSiO₄(100)", "family": "junctions of semiconductors and insulators", "design": {"substrate": "ZrSiO4", "film": "CdS", "fit": 1}, "method": "One abrupt interface between two stoichiometric slabs in vacuum, at 0 K, with the film strained to the substrate. Indices are on the axes of each space group's standard setting. Each crystal was relaxed beforehand in r²SCAN+rVV10 in VASP. The learned potential PET-MAD ranked its faces and endings, and with D3 chose the arrangement, and but for magnetic metals and some other magnets set the film's thinning and inner displacements and each slab's far face, which DFT holds as they are. r²SCAN+rVV10 in our DFT code (PAW, 480 eV, dipole correction) relaxed up to 6 Å on each side of the interface, and the same atoms of each slab alone, for up to three pairs of endings. The values are those of the pair with the highest work of separation less the cost of its two cuts, which is the potential's less what the bare slabs gain in DFT. Band edges are those of the unstrained bulk crystals in HSE06, plus any spin–orbit shift from r²SCAN in VASP, lined up by the atoms' potentials in each slab's middle, and followed to the interface along any field there.", "check_against_measurements": {"summary": "The valence offsets were compared with published measurements on 103 pairs, whatever face was measured, and the conduction offsets on 40, many of them derived from measured gaps. They were 0.91 and 0.93 eV off (root mean square). Half of the valence offsets were within 0.38 eV, but 19 missed by over 1 eV, and the worst by 3.9 eV. Sorted afterwards, those with a face that is said to be made neutral by a partly filled plane, or with a warning of a field, did no better than predicting no change, and those with a gap of over 6 eV were about 1.2 eV off. The work and the dipole are unchecked. About a fifth of the library was added after this comparison: most of its magnets, ordered alloys and semimetals, every crystal of over 24 atoms, and those with Pr, Nd or a noble gas.", "properties": {"valence offset": {"bar": "missed, with a mean error in a change of 0.92 eV, against a bar of 0.35 and 1.76 for predicting no change", "least_change_taken_as_resolved": "0.95 eV"}, "conduction offset": {"bar": "missed, with a mean error in a change of 0.70 eV, against a bar of 0.35 and 1.42 for predicting no change", "least_change_taken_as_resolved": "0.95 eV"}}}, "warnings": ["Nothing tests how far the two crystals would react in time, or whether this interface could be grown. Other faces, endings or oxygen contents can give very different values."], "caution": "Some of these results are doubtful; see the notes after them.", "substrate": {"formula": "ZrSiO4", "space_group": "I4_1/amd", "lattice_lengths_A": [6.605, 6.605, 5.99], "face": "(100)", "cells_in_the_ending": 1, "outer_planes_before_relaxing": "O₂, Zr₂Si₂O₄ at 1.2 Å, O₂ at 2.4 Å", "on_the_relaxed_bare_face": "each element's outermost atom lies at a depth of 0.0 Å for O, 1.1 Å for Si and 1.2 Å for Zr", "hse06_gap_eV": 6.49, "r2scan_rvv10_gap_without_spin_orbit_coupling_eV": 5.27, "spin_orbit_coupling_included": true, "bare_ionisation_energy_eV": 9.0, "bare_electron_affinity_eV": 2.51}, "film": {"formula": "CdS", "space_group": "P6_3mc", "lattice_lengths_A": [4.149, 4.149, 6.761], "face": "(10-10)", "cells_in_the_ending": 1, "outer_planes_before_relaxing": "CdS, CdS at 1.2 Å", "on_the_relaxed_bare_face": "each element's outermost atom lies at a depth of 0.0 Å for S and 0.8 Å for Cd", "note": "The lattice lengths are the unstrained crystal's, and the bare levels the strained film's.", "hse06_gap_eV": 2.19, "r2scan_rvv10_gap_without_spin_orbit_coupling_eV": 1.59, "spin_orbit_coupling_included": true, "bare_ionisation_energy_eV": 6.75, "bare_electron_affinity_eV": 4.56}, "fit": "3 cells of CdS(10-10) on 2 of ZrSiO₄(100), with [0001] along [010], in 79.1 Å² and 216 atoms; the film is strained by −2.3% and −3.8% in the plane and +3.5% along its normal", "values": {"valence_offset_eV": 3.06, "conduction_offset_eV": -1.23, "work_of_separation_J_per_m2": 0.37, "shortest_distance_across_A": 2.42, "interface_dipole_eV": 0.82, "alignment": "straddling (type I), with the lower conduction edge in CdS and the higher valence edge in CdS"}, "standard_errors": {}, "definitions": {"valence_offset_eV": "The film's valence edge less the substrate's.", "conduction_offset_eV": "The film's conduction edge less the substrate's.", "work_of_separation_J_per_m2": "The energy to part the interface into two relaxed slabs, with the film still strained.", "shortest_distance_across_A": "The shortest distance between an atom of the substrate and one of the film.", "interface_dipole_eV": "How far joining raises the film's levels against the substrate's, from where a common vacuum level puts them."}, "search": ["the learned potential PET-MAD, with D3's dispersion, relaxed 32 placings, and has a work of separation of 0.41 J/m² for this one", "ZrSiO₄ ends, before relaxing and in one cell of its face, in O₂, Zr₂Si₂O₄ at 1.2 Å, O₂ at 2.4 Å", "CdS ends, before relaxing and in one cell of its face, in CdS, CdS at 1.2 Å"], "other_endings": [], "bonding": "shortest distance across 2.42 Å (Cd–O, the film's atom first); contacts within 1.17 times their covalent radii and 0.7 Å of both atoms' shortest: Cd–O 1.3 per nm² at 2.42 Å, S–Zr 2.5 per nm² at 2.89–3.05 Å", "structure": {"cell_A": [[0.0, 6.605, 0.0], [-11.979, 0.0, 0.0], [0.0, 0.0, 56.0]], "symbols": "O O Zr Zr Si Si O O O O O O O O Zr Zr Si Si O O O O O O O O Zr Zr Si Si O O O O O O O O Zr Zr Si Si O O O O O O O O Zr Zr Si Si O O O O O O O O Zr Zr Si Si O O O O O O O O Zr Zr Si Si O O O O O O O O Zr Zr Si Si O O O O O O O O Zr Zr Si Si O O O O O O O O Zr Zr Si Si O O O O O O O O Zr Zr Si Si O O O O O O O O Zr Zr Si Si O O O O O O Cd S Cd S Cd S Cd S Cd S Cd S Cd S Cd S Cd S Cd S Cd S Cd S Cd S Cd S Cd S Cd S Cd S Cd S Cd S Cd S Cd S Cd S Cd S Cd S Cd S Cd S Cd S Cd S Cd S Cd S Cd S Cd S Cd S Cd S Cd S Cd S", "substrate_atoms": 144, "positions_from_the_learned_potential_A": [[-1.24, 3.3, 7.52], [-0.26, 6.6, 7.52], [-4.56, 6.6, 8.74], [-2.92, 3.3, 8.74], [-6.02, 3.3, 8.58], [-1.47, 6.6, 8.58], [-4.88, 2.11, 8.56], [-2.6, 1.19, 8.56], [-4.88, 4.49, 8.56], [-2.6, 5.41, 8.56], [-0.49, 6.6, 9.92], [-1.01, 3.3, 9.92], [-4.09, 6.6, 10.77], [-3.4, 3.3, 10.77], [-1.48, 3.3, 11.99], [-6.01, 6.61, 11.99], [-3.0, 6.6, 11.99], [-4.48, 3.3, 11.99], [-1.93, 5.38, 12.0], [-5.55, 4.52, 12.0], [-1.93, 1.22, 11.99], [-5.55, 2.08, 12.0], [-3.42, 3.3, 13.21], [-4.07, 0.0, 13.21], [-1.07, 3.3, 14.08], [-0.42, 0.0, 14.08], [-4.49, 0.0, 15.29], [-2.99, 3.3, 15.29], [-5.99, 3.3, 15.29], [-1.5, 0.0, 15.29], [-4.92, 2.08, 15.29], [-2.57, 1.22, 15.29], [-4.92, 4.52, 15.29], [-2.57, 5.39, 15.29], [-0.42, 0.0, 16.51], [-1.07, 3.3, 16.51], [-4.07, 0.0, 17.38], [-3.42, 3.3, 17.38], [-1.5, 3.3, 18.6], [-5.99, 0.0, 18.6], [-2.99, 0.0, 18.6], [-4.49, 3.3, 18.6], [-1.92, 5.39, 18.6], [-5.57, 4.52, 18.6], [-1.92, 1.22, 18.6], [-5.57, 2.08, 18.6], [-3.42, 3.3, 19.82], [-4.07, 0.0, 19.82], [-1.07, 3.3, 20.68], [-0.42, 0.0, 20.68], [-4.47, 0.0, 21.88], [-3.01, 3.3, 21.88], [-5.98, 3.3, 21.87], [-1.48, 6.6, 21.92], [-4.91, 2.09, 21.9], [-2.55, 1.22, 21.9], [-4.91, 4.52, 21.9], [-2.55, 5.38, 21.9], [-0.43, 6.6, 23.16], [-1.07, 3.28, 23.13], [-3.99, 6.59, 23.94], [-3.44, 3.31, 24.02], [-1.52, 3.3, 25.14], [-5.94, 0.03, 25.17], [-3.0, 0.01, 25.26], [-4.45, 3.31, 25.33], [-1.93, 5.38, 25.33], [-5.54, 4.53, 25.34], [-1.85, 1.19, 25.31], [-5.62, 2.16, 25.32], [-3.29, 3.18, 26.46], [-4.21, 0.2, 26.31], [-7.23, 3.3, 7.52], [-6.25, 6.6, 7.52], [-10.55, 6.6, 8.74], [-8.91, 3.3, 8.74], [-0.03, 3.3, 8.58], [-7.46, 6.6, 8.58], [-10.87, 2.11, 8.56], [-8.59, 1.19, 8.56], [-10.87, 4.49, 8.56], [-8.59, 5.41, 8.56], [-6.48, 6.6, 9.92], [-7.0, 3.3, 9.92], [-10.08, 6.6, 10.77], [-9.39, 3.3, 10.77], [-7.47, 3.3, 11.99], [-0.02, 6.61, 11.99], [-8.99, 6.6, 11.99], [-10.47, 3.3, 11.99], [-7.92, 5.38, 12.0], [-11.54, 4.52, 12.0], [-7.92, 1.22, 11.99], [-11.54, 2.08, 12.0], [-9.41, 3.3, 13.21], [-10.06, 0.0, 13.21], [-7.06, 3.3, 14.08], [-6.41, 0.0, 14.08], [-10.48, 0.0, 15.29], [-8.98, 3.3, 15.29], [0.0, 3.3, 15.29], [-7.49, 0.0, 15.29], [-10.91, 2.08, 15.29], [-8.56, 1.22, 15.29], [-10.91, 4.52, 15.29], [-8.56, 5.39, 15.29], [-6.41, 0.0, 16.51], [-7.06, 3.3, 16.51], [-10.06, 0.0, 17.38], [-9.41, 3.3, 17.38], [-7.49, 3.3, 18.6], [0.0, 0.0, 18.6], [-8.98, 0.0, 18.6], [-10.48, 3.3, 18.6], [-7.91, 5.39, 18.6], [-11.56, 4.52, 18.6], [-7.91, 1.22, 18.6], [-11.56, 2.08, 18.6], [-9.41, 3.3, 19.82], [-10.06, 0.0, 19.82], [-7.06, 3.3, 20.68], [-6.41, 0.0, 20.68], [-10.49, 0.0, 21.87], [-9.0, 3.3, 21.87], [-0.0, 3.3, 21.89], [-7.47, 0.0, 21.9], [-10.92, 2.08, 21.88], [-8.54, 1.22, 21.9], [-10.92, 4.52, 21.91], [-8.54, 5.39, 21.92], [-6.37, 0.03, 23.11], [-7.06, 3.31, 23.1], [-10.06, 0.07, 23.92], [-9.45, 3.25, 23.97], [-7.49, 3.35, 25.08], [-11.89, 6.59, 25.25], [-8.94, 0.04, 25.11], [-10.43, 3.31, 25.29], [-7.87, 5.42, 25.02], [-11.56, 4.49, 25.24], [-7.86, 1.25, 25.18], [-11.55, 2.12, 25.45], [-9.25, 3.43, 26.4], [-10.0, 6.6, 26.31], [-7.51, 4.95, 47.64], [-7.51, 2.71, 48.48], [-5.51, 2.11, 47.1], [-5.51, 6.17, 46.86], [-9.51, 5.36, 44.45], [-9.51, 2.85, 44.62], [-7.51, 2.13, 43.25], [-7.51, 6.22, 43.21], [-7.51, 5.43, 40.81], [-7.51, 2.91, 40.85], [-5.51, 2.13, 39.53], [-5.51, 6.22, 39.49], [-9.51, 5.43, 37.09], [-9.51, 2.91, 37.13], [-7.51, 2.13, 35.81], [-7.51, 6.22, 35.77], [-7.51, 5.43, 33.37], [-7.51, 2.91, 33.41], [-5.5, 2.11, 32.08], [-5.54, 6.19, 32.08], [-9.53, 5.05, 28.13], [-9.53, 2.98, 29.77], [-7.65, 1.61, 29.04], [-7.2, 6.09, 27.94], [-11.5, 4.95, 47.64], [-11.5, 2.71, 48.48], [-9.51, 2.11, 47.1], [-9.51, 6.17, 46.86], [-1.52, 5.36, 44.45], [-1.52, 2.85, 44.62], [-11.5, 2.13, 43.25], [-11.5, 6.22, 43.21], [-11.5, 5.43, 40.81], [-11.5, 2.91, 40.85], [-9.51, 2.13, 39.53], [-9.51, 6.22, 39.49], [-1.52, 5.43, 37.09], [-1.52, 2.91, 37.13], [-11.5, 2.13, 35.81], [-11.5, 6.22, 35.77], [-11.5, 5.43, 33.37], [-11.5, 2.91, 33.41], [-9.51, 1.95, 32.23], [-9.51, 6.11, 31.92], [-1.45, 5.19, 29.92], [-1.48, 2.71, 29.63], [-11.34, 1.53, 29.02], [-11.9, 5.97, 28.09], [-3.52, 4.95, 47.64], [-3.52, 2.71, 48.48], [-1.52, 2.11, 47.1], [-1.52, 6.17, 46.86], [-5.51, 5.36, 44.45], [-5.51, 2.85, 44.62], [-3.52, 2.13, 43.25], [-3.52, 6.22, 43.21], [-3.52, 5.43, 40.81], [-3.52, 2.91, 40.85], [-1.52, 2.13, 39.53], [-1.52, 6.22, 39.49], [-5.51, 5.43, 37.09], [-5.51, 2.91, 37.13], [-3.52, 2.13, 35.81], [-3.52, 6.22, 35.77], [-3.52, 5.43, 33.37], [-3.52, 2.91, 33.41], [-1.53, 2.14, 32.08], [-1.5, 6.23, 32.17], [-5.57, 5.3, 29.71], [-5.54, 2.78, 29.64], [-3.54, 1.82, 28.34], [-3.43, 6.02, 28.82]], "relaxed_positions_A": [[-1.24, 3.3, 7.52], [-0.26, 6.6, 7.52], [-4.56, 6.6, 8.74], [-2.92, 3.3, 8.74], [-6.02, 3.3, 8.58], [-1.47, 6.6, 8.58], [-4.88, 2.11, 8.56], [-2.6, 1.19, 8.56], [-4.88, 4.49, 8.56], [-2.6, 5.41, 8.56], [-0.49, 6.6, 9.92], [-1.01, 3.3, 9.92], [-4.09, 6.6, 10.77], [-3.4, 3.3, 10.77], [-1.48, 3.3, 11.99], [-6.01, 6.61, 11.99], [-3.0, 6.6, 11.99], [-4.48, 3.3, 11.99], [-1.93, 5.38, 12.0], [-5.55, 4.52, 12.0], [-1.93, 1.22, 11.99], [-5.55, 2.08, 12.0], [-3.42, 3.3, 13.21], [-4.07, 0.0, 13.21], [-1.07, 3.3, 14.08], [-0.42, 0.0, 14.08], [-4.49, 0.0, 15.29], [-2.99, 3.3, 15.29], [-5.99, 3.3, 15.29], [-1.5, 0.0, 15.29], [-4.92, 2.08, 15.29], [-2.57, 1.22, 15.29], [-4.92, 4.52, 15.29], [-2.57, 5.39, 15.29], [-0.42, 0.0, 16.51], [-1.07, 3.3, 16.51], [-4.07, 0.0, 17.38], [-3.42, 3.3, 17.38], [-1.5, 3.3, 18.6], [-5.99, 0.0, 18.6], [-2.99, 0.0, 18.6], [-4.49, 3.3, 18.6], [-1.92, 5.39, 18.6], [-5.57, 4.52, 18.6], [-1.92, 1.22, 18.6], [-5.57, 2.08, 18.6], [-3.42, 3.3, 19.82], [-4.07, 0.0, 19.82], [-1.07, 3.3, 20.68], [-0.42, 0.0, 20.68], [-4.47, 0.0, 21.9], [-3.01, 3.3, 21.9], [-5.98, 3.31, 21.88], [-1.48, 6.6, 21.92], [-4.91, 2.09, 21.9], [-2.55, 1.22, 21.89], [-4.92, 4.52, 21.9], [-2.55, 5.37, 21.89], [-0.42, 6.6, 23.15], [-1.08, 3.28, 23.13], [-3.98, 6.59, 23.93], [-3.45, 3.32, 24.02], [-1.53, 3.31, 25.17], [-5.94, 0.05, 25.19], [-3.0, 0.03, 25.26], [-4.44, 3.32, 25.34], [-1.93, 5.38, 25.32], [-5.54, 4.55, 25.35], [-1.83, 1.19, 25.29], [-5.63, 2.18, 25.31], [-3.27, 3.18, 26.45], [-4.22, 0.25, 26.28], [-7.23, 3.3, 7.52], [-6.25, 6.6, 7.52], [-10.55, 6.6, 8.74], [-8.91, 3.3, 8.74], [-0.03, 3.3, 8.58], [-7.46, 6.6, 8.58], [-10.87, 2.11, 8.56], [-8.59, 1.19, 8.56], [-10.87, 4.49, 8.56], [-8.59, 5.41, 8.56], [-6.48, 6.6, 9.92], [-7.0, 3.3, 9.92], [-10.08, 6.6, 10.77], [-9.39, 3.3, 10.77], [-7.47, 3.3, 11.99], [-0.02, 6.61, 11.99], [-8.99, 6.6, 11.99], [-10.47, 3.3, 11.99], [-7.92, 5.38, 12.0], [-11.54, 4.52, 12.0], [-7.92, 1.22, 11.99], [-11.54, 2.08, 12.0], [-9.41, 3.3, 13.21], [-10.06, 0.0, 13.21], [-7.06, 3.3, 14.08], [-6.41, 0.0, 14.08], [-10.48, 0.0, 15.29], [-8.98, 3.3, 15.29], [0.0, 3.3, 15.29], [-7.49, 0.0, 15.29], [-10.91, 2.08, 15.29], [-8.56, 1.22, 15.29], [-10.91, 4.52, 15.29], [-8.56, 5.39, 15.29], [-6.41, 0.0, 16.51], [-7.06, 3.3, 16.51], [-10.06, 0.0, 17.38], [-9.41, 3.3, 17.38], [-7.49, 3.3, 18.6], [0.0, 0.0, 18.6], [-8.98, 0.0, 18.6], [-10.48, 3.3, 18.6], [-7.91, 5.39, 18.6], [-11.56, 4.52, 18.6], [-7.91, 1.22, 18.6], [-11.56, 2.08, 18.6], [-9.41, 3.3, 19.82], [-10.06, 0.0, 19.82], [-7.06, 3.3, 20.68], [-6.41, 0.0, 20.68], [-10.49, 0.0, 21.89], [-9.0, 3.3, 21.89], [-0.01, 3.3, 21.9], [-7.47, 0.01, 21.91], [-10.92, 2.08, 21.88], [-8.54, 1.23, 21.89], [-10.92, 4.52, 21.91], [-8.55, 5.39, 21.91], [-6.36, 0.04, 23.1], [-7.07, 3.31, 23.1], [-10.06, 0.08, 23.93], [-9.46, 3.24, 23.98], [-7.48, 3.37, 25.1], [-11.89, 6.59, 25.27], [-8.94, 0.04, 25.12], [-10.42, 3.31, 25.3], [-7.88, 5.43, 24.99], [-11.56, 4.5, 25.22], [-7.86, 1.26, 25.18], [-11.55, 2.12, 25.46], [-9.23, 3.44, 26.4], [-10.0, 6.61, 26.31], [-7.49, 4.96, 47.64], [-7.49, 2.73, 48.49], [-5.5, 2.12, 47.11], [-5.5, 6.18, 46.86], [-9.49, 5.38, 44.45], [-9.49, 2.87, 44.62], [-7.49, 2.14, 43.25], [-7.49, 6.23, 43.21], [-7.49, 5.45, 40.81], [-7.49, 2.93, 40.85], [-5.5, 2.14, 39.53], [-5.5, 6.23, 39.49], [-9.49, 5.45, 37.09], [-9.49, 2.93, 37.13], [-7.49, 2.14, 35.81], [-7.49, 6.23, 35.77], [-7.49, 5.45, 33.37], [-7.49, 2.93, 33.41], [-5.49, 2.12, 32.1], [-5.52, 6.2, 32.06], [-9.52, 5.04, 28.19], [-9.51, 2.95, 29.78], [-7.64, 1.56, 29.04], [-7.18, 6.06, 27.92], [-11.48, 4.96, 47.64], [-11.49, 2.73, 48.49], [-9.49, 2.12, 47.11], [-9.49, 6.18, 46.86], [-1.5, 5.38, 44.45], [-1.5, 2.87, 44.62], [-11.49, 2.14, 43.25], [-11.49, 6.23, 43.21], [-11.49, 5.45, 40.81], [-11.49, 2.93, 40.85], [-9.49, 2.14, 39.53], [-9.49, 6.23, 39.49], [-1.5, 5.45, 37.09], [-1.5, 2.93, 37.13], [-11.49, 2.14, 35.81], [-11.49, 6.23, 35.77], [-11.49, 5.45, 33.37], [-11.49, 2.93, 33.41], [-9.49, 1.95, 32.27], [-9.49, 6.11, 31.87], [-1.47, 5.15, 29.95], [-1.46, 2.67, 29.63], [-11.32, 1.47, 29.05], [-11.9, 5.92, 28.09], [-3.5, 4.96, 47.64], [-3.5, 2.73, 48.49], [-1.5, 2.12, 47.11], [-1.5, 6.18, 46.86], [-5.5, 5.38, 44.45], [-5.5, 2.87, 44.62], [-3.5, 2.14, 43.25], [-3.5, 6.23, 43.21], [-3.5, 5.45, 40.81], [-3.5, 2.93, 40.85], [-1.5, 2.14, 39.53], [-1.5, 6.23, 39.49], [-5.5, 5.45, 37.09], [-5.5, 2.93, 37.13], [-3.5, 2.14, 35.81], [-3.5, 6.23, 35.77], [-3.5, 5.45, 33.37], [-3.5, 2.93, 33.41], [-1.51, 2.14, 32.11], [-1.49, 6.24, 32.16], [-5.52, 5.28, 29.71], [-5.53, 2.75, 29.62], [-3.52, 1.71, 28.46], [-3.4, 5.87, 28.68]], "largest_force_eV_per_A": 0.079}, "notes_on_the_results": {"warnings": ["The joined cell has rearranged, moving an atom of Cd in CdS by 1.5 Å, and another search could end elsewhere."]}, "run_times": ["structure search with the learned potential PET-MAD and D3 (216 atoms): 765 s on 16 vCPUs (AMD EPYC).", "r²SCAN+rVV10 potentials and edges of a bulk crystal in our DFT code, 2 runs (4 to 12 atoms): 5 s each on 16 vCPUs (AMD EPYC, Intel Xeon).", "HSE06 band edges of a bulk crystal in our DFT code, 2 runs (4 to 12 atoms): 9 to 23 s each on 16 vCPUs (AMD EPYC, Intel Xeon).", "r²SCAN+rVV10 relaxation of a slab in our DFT code, 3 runs (72 to 216 atoms): 96 to 983 s each on 16 vCPUs (AMD EPYC).", "r²SCAN+rVV10 single point of a slab in our DFT code, 3 runs (72 to 216 atoms): 59 to 207 s each on 16 vCPUs (AMD EPYC, Intel Xeon)."]}